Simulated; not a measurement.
{"property": "nucleation of a metal on a surface: a small cluster, flat against heaped", "metal": "Pt", "atoms": 3, "substrate": "hydroxylated α-Al₂O₃(0001), with 15.3 bridging OH per nm²", "series": ["Pt clusters on hydroxylated α-Al₂O₃(0001), with 15.3 bridging OH per nm², by the number of atoms", "Clusters of 3 atoms on hydroxylated α-Al₂O₃(0001), with 15.3 bridging OH per nm², by the metal", "Clusters of 3 Pt atoms, by the substrate"], "slab": "The slab was cut from the bulk crystal, with 4 Al–O₃–Al layers, of which the lowest is held. Each outer Al was replaced by three H. Its back is bare and relaxed. Its cell has 154 atoms.", "method": "Plane-wave PAW DFT, with a dipole correction, a 2×2 k-mesh and 0.03 eV of Gaussian smearing, from which the energies are extrapolated to none. r²SCAN+rVV10 (cutoff 570 eV) chose the structures. PBEsol (510 eV) and rev-vdW-DF2 (510 eV) relaxed those again wherever they give a value, with no wider search. All are on r²SCAN+rVV10's lattice. In the DFT code each final energy had a search for lower electronic states with collinear spins, which doesn't try every magnetic order. There is no spin–orbit, zero-point or thermal term, and no vibrations were calculated. The free atom is in each method's lowest state, which needn't be the real atom's.", "search": "The learned potentials PET-MAD-S v1.6.0 and PET-OMat-S v1.0.0 (with D3) and a third one relaxed 410 random, grown and altered starts, and any that split or came within 4.3 Å of its periodic image was dropped. r²SCAN+rVV10 at 450 eV on a 1×1 k-mesh shifted off Γ began to relax 17 of their low structures, and went on with 8, of which 2 had the full settings. A potential also chose some of the relaxations' steps, but every structure here ends on DFT's own forces (at most 0.06 eV/Å, or 0.08 in the other relaxed methods).", "definitions": "A cluster is heaped if an atom sits on top of others, or stands over 1.2 Å above one and clearly further from the slab, so an upright one counts. Any other is called flat, and can be tilted, puckered or even three-dimensional. Either may be a saddle. One under which a bond of the slab has parted counts apart, as reacted. Reactions, alloying and defects weren't searched for. But for their difference, the energies are of the lower of flat and heaped, and a positive binding is a gain.", "known_errors": "This method missed our own marks against measurements. In r²SCAN+rVV10, dimers' binding on metals had a median error of 47% (0.09 eV; always guessing the measured median gives 34%), too strong in 6 of 14, with the right sign in 10 of 11 changes over 0.1 eV. Lone atoms' binding, nearly all on metals, had a median error of 26% (0.53 eV; always guessing the measured median gives 15%), too strong in 21 of 26, with the right sign in 48 of 62 changes over 0.1 eV. Whether the flat cluster of six is the lower gave the observed wetting in 50 of 59 pairs, and wrongly said 'wets' in 9 and 'does not wet' in 0, while guessing that metals alone are wetted gets 50. No nitride, silica or passivated face was among these. A search of twice the effort from another seed, on 25 random pairs of this sort, ended over 0.1 eV lower for 8 of 129 structures and as much higher for 1 (by at most 1.2 eV, or 11% of that one's binding against free atoms). It found 6 forms that the first hadn't, and missed 3. With a denser mesh (and a metal one layer thicker) or a wider sheet, the binding per atom of 12 clusters of four against free atoms moved by at most 0.09 eV (2%). Heaped less flat moved by at most 0.11 eV (10% of its mean size), but for one case whose new search missed the lowest heap, by 2.0 eV.", "doubts": ["Some of these results are doubtful; see the notes after them."], "energies_eV": {"binding per atom, against lone adatoms": {"r²SCAN+rVV10": 1.35, "PBEsol": 1.36, "rev-vdW-DF2": 1.24}, "binding of the last atom, against a lone adatom": {"r²SCAN+rVV10": 2.24, "PBEsol": 2.38, "rev-vdW-DF2": 2.09}, "energy per atom over the bulk metal": {"r²SCAN+rVV10": 2.77, "PBEsol": 2.85, "rev-vdW-DF2": 2.63}, "binding per atom, against free atoms": {"r²SCAN+rVV10": 3.34, "PBEsol": 3.57, "rev-vdW-DF2": 3.27}}, "agreement_on_the_sign": {"binding per atom, against lone adatoms": "all 3 methods agree"}, "forms_not_found": {"flat": "Of the flat structures that r²SCAN+rVV10 followed, 8 became heaped."}, "structures_in_r²SCAN+rVV10": {"surface_cell_ang": [[12.58, 0.0], [-6.29, 10.89]], "heaped": {"shape": "planar", "raised_atoms": 1, "distances_between_neighbours_ang": [2.39, 2.48, 2.66], "each_atom's_nearest_in_the_slab_ang": ["H 3.60", "H 2.08, O 2.23", "O 2.21, H 2.33, H 2.52, H 2.53"], "heights_over_the_clean_slab's_highest_atom_but_H_ang": [4.12, 2.11, 2.07], "largest_move_of_a_slab_atom_but_H_ang": 0.16, "bader_charge_e": -0.14, "atoms'_Hirshfeld_moments_muB": [0.7, 0.5, 0.8], "moment_of_the_cell_muB": 2.0, "highest_filled_and_lowest_empty_level_on_the_mesh_from_the_vacuum_eV": [-4.61, -4.18], "binding_within_the_cluster_lifted_off_and_frozen_eV": 7.18, "binding_of_that_frozen_cluster_to_the_slab_eV": 2.83, "distance_to_its_periodic_image_ang": 10.1, "atoms_from_its_middle_ang": ["Pt -0.09 -0.02 1.36", "Pt 1.05 0.88 -0.66", "Pt -0.96 -0.87 -0.70"], "nearest_slab_atoms_ang": ["H -0.51 1.26 -1.98", "O -1.61 -1.43 -2.73", "O 1.84 1.53 -2.64", "H -0.88 -0.83 -3.03", "H 1.22 -1.13 -1.95", "H -2.99 0.32 -1.92", "H 2.59 2.16 -2.58", "H 0.42 3.30 -1.92", "O -0.72 1.20 -2.94", "O 1.11 -1.05 -2.91", "H 0.39 -3.24 -1.92", "H 3.89 -0.20 -1.91", "Al 2.27 0.07 -3.70"]}}, "lone_adatom": {"binding_against_the_free_atom_eV": {"r²SCAN+rVV10": 1.98, "PBEsol": 2.21, "rev-vdW-DF2": 2.03}, "in_r²SCAN+rVV10": {"each_atom's_nearest_in_the_slab_ang": ["O 1.97"], "heights_over_the_clean_slab's_highest_atom_but_H_ang": [1.96], "largest_move_of_a_slab_atom_but_H_ang": 0.12, "bader_charge_e": -0.18, "atoms'_Hirshfeld_moments_muB": [0.0], "moment_of_the_cell_muB": 0.0, "highest_filled_and_lowest_empty_level_on_the_mesh_from_the_vacuum_eV": [-4.69, -2.9]}}, "free_atom's_unpaired_electrons": {"r²SCAN+rVV10": 2.0, "PBEsol": 2.0, "rev-vdW-DF2": 2.0, "HSE06+D3(BJ)": 2.0}, "bulk_metal_cohesive_energy_eV": {"r²SCAN+rVV10": 6.11, "PBEsol": 6.41, "rev-vdW-DF2": 5.9}, "clean_slab_in_r²SCAN+rVV10": {"band_edges_from_the_vacuum_on_a_3x3_mesh_through_Gamma_eV": [-5.57, -0.57]}, "other_runs": "Those of the lone adatom, the clean slab and the other references are in this pair's record of two atoms, and each smaller cluster's in its own.", "notes_on_the_results": {"doubts": ["The program questioned the state or energy of the heaped cluster in PBEsol (fractionally_occupied_shell), the heaped cluster in rev-vdW-DF2 (fractionally_occupied_shell), the free atom in PBEsol (fractionally_occupied_shell) and the free atom in rev-vdW-DF2 (fractionally_occupied_shell)."]}, "run_times": ["relaxations with a learned potential, and not DFT, 3 runs (157 atoms): 2 to 19 s each on one shared H100.", "search for a cluster's structures on the learned potential PET-MAD-S v1.6.0 (157 atoms): 847 s on 8 vCPUs (Intel Xeon).", "search for a cluster's structures on the learned potential PET-OMat-S v1.0.0 (157 atoms): 1,237 s on 8 vCPUs (Intel Xeon).", "r²SCAN+rVV10 points of a first look at a cluster (first steps chosen on PET-MAD-S v1.6.0, corrected to them), in the DFT code, 5 runs (157 atoms): 183 to 258 s each on 8 vCPUs (AMD EPYC, AMD EPYC 9755, Intel Xeon).", "r²SCAN+rVV10 points of a first look at a cluster (first steps chosen on PET-OMat-S v1.0.0, corrected to them), in the DFT code, 7 runs (157 atoms): 102 to 444 s each on 8 vCPUs (AMD EPYC, Intel Xeon).", "r²SCAN+rVV10 points of a first look at a cluster, in the DFT code, 5 runs (157 atoms): 105 to 553 s each on 8 vCPUs (AMD EPYC, AMD EPYC 9755, Intel Xeon).", "r²SCAN+rVV10 points that relax a cluster (first steps chosen on PET-OMat-S v1.0.0, corrected to them), in the DFT code, 2 runs (157 atoms): 2,291 to 2,557 s each on 8 vCPUs (AMD EPYC 9755).", "r²SCAN+rVV10 points that relax a cluster (first steps chosen on PET-MAD-S v1.6.0, corrected to them), in the DFT code, 4 runs (157 atoms): 144 to 1,390 s each on 8 vCPUs (Intel Xeon).", "r²SCAN+rVV10 points that relax a cluster, in the DFT code, 2 runs (157 atoms): 117 to 142 s each on 8 vCPUs (Intel Xeon).", "r²SCAN+rVV10 points that relax a cluster, with the search for lower states (first steps chosen on PET-MAD-S v1.6.0, corrected to them), in the DFT code, 2 runs (157 atoms): 714 to 1,157 s each on 16 vCPUs (AMD EPYC, AMD EPYC 9755).", "PBEsol points that relax a cluster, with the search for lower states (first steps chosen on PET-MAD-S v1.6.0, corrected to them), in the DFT code (157 atoms): 654 s on 16 vCPUs (Intel Xeon).", "rev-vdW-DF2 points that relax a cluster, with the search for lower states (first steps chosen on PET-MAD-S v1.6.0, corrected to them), in the DFT code (157 atoms): 763 s on 16 vCPUs (Intel Xeon).", "r²SCAN+rVV10 single points of a cluster lifted off its slab, with the search for lower states, in the DFT code (3 atoms): 415 s on 8 vCPUs (Intel Xeon)."]}